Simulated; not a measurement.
{"material": "Amm2 BaTiO₃(010) on Ia-3 La₂O₃(110)", "family": "junctions of semiconductors and insulators", "design": {"substrate": "La2O3 Ia-3", "film": "BaTiO3 Amm2", "fit": 1}, "method": "One abrupt interface between two stoichiometric slabs in vacuum, at 0 K, with the film strained to the substrate. Indices are on the axes of each space group's standard setting. Each crystal was relaxed beforehand in r²SCAN+rVV10 in VASP. The learned potential PET-MAD ranked its faces and endings, and with D3 chose the arrangement, and but for magnetic metals and some other magnets set the film's thinning and inner displacements and each slab's far face, which DFT holds as they are. r²SCAN+rVV10 in our DFT code (PAW, 480 eV, dipole correction) relaxed up to 6 Å on each side of the interface, and the same atoms of each slab alone, for up to three pairs of endings. The values are those of the pair with the highest work of separation less the cost of its two cuts, which is the potential's less what the bare slabs gain in DFT. Band edges are those of the unstrained bulk crystals in HSE06, plus any spin–orbit shift from r²SCAN in VASP, lined up by the atoms' potentials in each slab's middle, and followed to the interface along any field there.", "check_against_measurements": {"summary": "The valence offsets were compared with published measurements on 103 pairs, whatever face was measured, and the conduction offsets on 40, many of them derived from measured gaps. They were 0.91 and 0.93 eV off (root mean square). Half of the valence offsets were within 0.38 eV, but 19 missed by over 1 eV, and the worst by 3.9 eV. Sorted afterwards, those with a face that is said to be made neutral by a partly filled plane, or with a warning of a field, did no better than predicting no change, and those with a gap of over 6 eV were about 1.2 eV off. The work and the dipole are unchecked. About a fifth of the library was added after this comparison: most of its magnets, ordered alloys and semimetals, every crystal of over 24 atoms, and those with Pr, Nd or a noble gas.", "properties": {"valence offset": {"bar": "missed, with a mean error in a change of 0.92 eV, against a bar of 0.35 and 1.76 for predicting no change", "least_change_taken_as_resolved": "0.95 eV"}, "conduction offset": {"bar": "missed, with a mean error in a change of 0.70 eV, against a bar of 0.35 and 1.42 for predicting no change", "least_change_taken_as_resolved": "0.95 eV"}}}, "warnings": ["Only those faces of La₂O₃ that have small cells were tried, so it may have one of lower energy.", "Nothing tests how far the two crystals would react in time, or whether this interface could be grown. Other faces, endings or oxygen contents can give very different values."], "caution": "Some of these results are doubtful; see the notes after them.", "substrate": {"formula": "La2O3", "space_group": "Ia-3", "lattice_lengths_A": [11.335, 11.335, 11.335], "face": "(110)", "cells_in_the_ending": 1, "outer_planes_before_relaxing": "La₃O₄, LaO₂ at 0.4 Å, LaO₃ at 2.0 Å, La₃O₃ at 2.4 Å", "on_the_relaxed_bare_face": "each element's outermost atom lies at a depth of 0.0 Å for La and 0.0 Å for O", "hse06_gap_eV": 4.91, "r2scan_rvv10_gap_without_spin_orbit_coupling_eV": 3.78, "spin_orbit_coupling_included": true, "bare_ionisation_energy_eV": 5.04, "bare_electron_affinity_eV": 0.13}, "film": {"formula": "BaTiO3", "space_group": "Amm2", "lattice_lengths_A": [3.972, 5.668, 5.683], "face": "(010)", "cells_in_the_ending": 1, "outer_planes_before_relaxing": "O, BaTiO at 1.4 Å, O₂ at 2.8 Å (the cut goes through a plane of O₂, and leaves it partly filled, with O)", "on_the_relaxed_bare_face": "each element's outermost atom lies at a depth of 0.0 Å for O, 1.0 Å for Ba and 1.2 Å for Ti", "note": "The lattice lengths are the unstrained crystal's, and the bare levels the strained film's.", "hse06_gap_eV": 3.52, "r2scan_rvv10_gap_without_spin_orbit_coupling_eV": 2.44, "spin_orbit_coupling_included": true, "bare_ionisation_energy_eV": 7.0, "bare_electron_affinity_eV": 3.48}, "fit": "4 cells of BaTiO₃(010) on 1 of La₂O₃(110), with [201] along [1-1-1], in 90.8 Å² and 240 atoms; the film is strained by +0.9% and −0.3% in the plane and +0.0% along its normal", "values": {"valence_offset_eV": -0.28, "conduction_offset_eV": -1.67, "work_of_separation_J_per_m2": 1.92, "shortest_distance_across_A": 1.89, "interface_dipole_eV": 1.68, "alignment": "staggered (type II), with the lower conduction edge in BaTiO₃ and the higher valence edge in La₂O₃"}, "standard_errors": {}, "definitions": {"valence_offset_eV": "The film's valence edge less the substrate's.", "conduction_offset_eV": "The film's conduction edge less the substrate's.", "work_of_separation_J_per_m2": "The energy to part the interface into two relaxed slabs, with the film still strained.", "shortest_distance_across_A": "The shortest distance between an atom of the substrate and one of the film.", "interface_dipole_eV": "How far joining raises the film's levels against the substrate's, from where a common vacuum level puts them."}, "search": ["the learned potential PET-MAD, with D3's dispersion, relaxed 64 placings of 2 pairs of endings, and has a work of separation of 1.99 J/m² for this one", "La₂O₃ ends, before relaxing and in one cell of its face, in La₃O₄, LaO₂ at 0.4 Å, LaO₃ at 2.0 Å, La₃O₃ at 2.4 Å", "BaTiO₃ ends, before relaxing and in one cell of its face, in O, BaTiO at 1.4 Å, O₂ at 2.8 Å (the cut goes through a plane of O₂, and leaves it partly filled, with O)"], "other_endings": ["in the same DFT with La₂O₃ ending in LaO₃, La₃O₃ at 0.4 Å, La₃O₄ at 2.2 Å, LaO₂ at 2.5 Å, which ranks 0.35 J/m² behind: valence offset −0.46 eV, conduction offset −1.85 eV, dipole +1.37 eV and work of separation 1.57 J/m², with a bare ionisation energy of 5.17 eV for La₂O₃ and Ti–O nearest across (its joined cell's furthest atom, of O, moved 2.51 Å; less sure, for a rearranged joined cell)"], "bonding": "shortest distance across 1.89 Å (Ti–O, the film's atom first); contacts within 1.17 times their covalent radii and 0.7 Å of both atoms' shortest: Ti–O 4.4 per nm² at 1.89–2.21 Å, O–La 15.4 per nm² at 2.46–3.17 Å", "structure": {"cell_A": [[9.816, 0.0, 0.0], [-3.272, 9.255, 0.0], [0.0, 0.0, 51.84]], "symbols": "O La O O La La O O La O La O O O La La O O O La O La O O La La O O La O La O O O La La O O O La O La O O La La O O La O La O O O La La O O O La O La O O La La O O La O La O O O La La O O O La O La O O La La O O La O La O O O La La O O O La O Ba Ti O O O Ba Ti O O O Ba Ti O O O Ba Ti O O O Ba Ti O O O Ba Ti O O O Ba Ti O O O Ba Ti O O O Ba Ti O O O Ba Ti O O O Ba Ti O O O Ba Ti O O O Ba Ti O O O Ba Ti O O O Ba Ti O O O Ba Ti O O O Ba Ti O O O Ba Ti O O O Ba Ti O O O Ba Ti O O O Ba Ti O O O Ba Ti O O O Ba Ti O O O Ba Ti O O O Ba Ti O O O Ba Ti O O O Ba Ti O O O Ba Ti O O", "substrate_atoms": 100, "positions_from_the_learned_potential_A": [[0.89, 4.56, 6.71], [4.71, 0.27, 6.76], [4.1, 2.51, 6.77], [7.11, 6.4, 6.91], [1.66, 2.4, 6.99], [4.95, 6.99, 6.97], [2.65, 7.5, 6.99], [-0.66, 2.12, 7.24], [-1.37, 4.48, 7.15], [2.57, 0.05, 7.32], [1.82, 5.77, 8.48], [5.63, 8.33, 8.65], [5.63, 0.94, 8.74], [4.32, 5.66, 8.69], [4.75, 3.27, 8.87], [-1.8, 7.83, 8.77], [7.13, 3.61, 8.96], [2.26, 3.37, 9.01], [-0.55, 5.78, 8.97], [8.03, 1.32, 9.08], [-0.79, 9.17, 10.56], [4.72, 7.08, 10.66], [2.24, 6.9, 10.63], [-0.53, 2.46, 10.79], [-1.62, 4.64, 10.87], [4.9, 0.01, 10.87], [7.09, 6.81, 10.92], [4.31, 2.36, 11.08], [1.83, 2.19, 11.08], [7.34, 0.05, 11.16], [-1.45, 7.97, 12.62], [7.1, 3.46, 12.69], [4.31, 5.95, 12.7], [-0.55, 5.64, 12.78], [1.82, 6.05, 12.85], [8.37, 1.42, 12.85], [2.23, 3.67, 12.91], [0.9, 8.36, 12.99], [0.9, 0.9, 13.0], [4.72, 3.6, 13.08], [4.17, 9.25, 14.55], [7.99, 4.76, 14.62], [-2.49, 7.17, 14.64], [4.06, 2.02, 14.76], [4.91, 6.94, 14.85], [1.64, 2.31, 14.85], [-0.78, 2.61, 14.94], [2.49, 6.72, 15.06], [1.82, 9.12, 15.08], [5.65, 4.64, 15.15], [8.37, 1.02, 16.63], [2.38, 3.73, 16.7], [-0.9, 5.52, 16.71], [1.04, 0.95, 16.79], [-1.82, 7.83, 16.85], [4.72, 3.21, 16.85], [0.55, 8.24, 16.92], [5.5, 7.94, 17.0], [5.99, 1.17, 17.01], [1.45, 5.92, 17.08], [5.76, 4.56, 18.56], [1.45, 2.45, 18.63], [8.77, 2.27, 18.65], [2.72, 7.07, 18.77], [4.91, 0.0, 18.86], [-1.64, 4.63, 18.86], [3.82, 2.18, 18.95], [-2.23, 6.98, 19.07], [5.09, 6.81, 19.09], [0.78, 4.7, 19.16], [5.19, 3.36, 20.75], [0.63, 8.03, 20.72], [1.02, 1.37, 20.78], [6.03, 1.0, 20.54], [8.33, 1.42, 20.92], [1.84, 5.98, 20.84], [5.55, 8.25, 21.08], [7.6, 3.74, 20.97], [4.16, 5.55, 20.95], [-1.77, 8.29, 21.0], [0.87, 4.65, 22.67], [4.86, 0.08, 22.52], [3.87, 2.44, 22.45], [-2.23, 6.7, 22.69], [1.64, 2.25, 23.02], [5.06, 6.7, 22.89], [2.69, 7.23, 23.02], [-0.65, 2.16, 23.12], [8.18, 4.37, 23.18], [2.5, 0.03, 23.07], [1.68, 5.71, 24.53], [5.77, 7.88, 25.27], [5.74, 0.92, 25.73], [5.84, 4.58, 23.16], [4.97, 3.01, 24.46], [-1.61, 7.84, 24.6], [6.51, 1.58, 23.11], [2.47, 3.32, 25.4], [-0.76, 5.57, 25.39], [8.03, 0.83, 24.58], [7.34, 3.21, 45.13], [6.53, 5.51, 44.1], [6.68, 2.2, 43.88], [4.78, 3.1, 43.96], [7.29, 3.15, 42.47], [5.6, 0.77, 42.62], [4.92, 3.19, 41.11], [1.74, 9.01, 41.16], [6.46, 5.52, 41.16], [5.65, 0.85, 39.74], [7.29, 3.16, 39.71], [6.56, 5.51, 38.31], [6.64, 2.05, 38.31], [4.82, 3.2, 38.31], [7.29, 3.16, 36.91], [5.65, 0.85, 36.87], [4.92, 3.19, 35.47], [1.73, 8.99, 35.47], [6.46, 5.51, 35.47], [5.65, 0.85, 34.08], [7.29, 3.16, 34.04], [6.56, 5.51, 32.64], [6.64, 2.05, 32.64], [4.82, 3.2, 32.64], [7.3, 3.16, 31.24], [5.65, 0.84, 31.22], [4.91, 3.2, 29.82], [1.72, 8.99, 29.85], [6.46, 5.51, 29.77], [5.66, 0.86, 28.47], [7.31, 3.19, 28.42], [6.53, 5.5, 26.92], [6.54, 2.03, 27.06], [4.85, 3.19, 26.99], [7.3, 3.06, 25.6], [4.06, 5.53, 45.13], [3.26, 7.82, 44.1], [3.41, 4.52, 43.88], [1.51, 5.41, 43.96], [4.02, 5.46, 42.47], [2.33, 3.09, 42.62], [1.64, 5.5, 41.11], [1.74, 2.07, 41.16], [3.19, 7.83, 41.16], [2.38, 3.16, 39.74], [4.02, 5.48, 39.71], [3.29, 7.82, 38.31], [3.37, 4.36, 38.31], [1.55, 5.51, 38.31], [4.02, 5.48, 36.91], [2.38, 3.16, 36.87], [1.65, 5.51, 35.47], [1.73, 2.05, 35.47], [3.18, 7.83, 35.47], [2.38, 3.16, 34.08], [4.02, 5.48, 34.04], [3.29, 7.82, 32.64], [3.37, 4.36, 32.64], [1.55, 5.51, 32.64], [4.02, 5.47, 31.23], [2.39, 3.16, 31.18], [1.65, 5.49, 29.82], [1.72, 2.05, 29.81], [3.18, 7.82, 29.79], [2.36, 3.12, 28.37], [4.02, 5.47, 28.38], [3.26, 7.82, 26.99], [3.3, 4.37, 26.94], [1.57, 5.49, 27.0], [3.97, 5.44, 25.58], [0.79, 0.9, 45.13], [-0.01, 3.19, 44.1], [-3.14, 9.15, 43.88], [8.05, 0.79, 43.96], [0.75, 0.84, 42.47], [5.6, 7.72, 42.62], [8.19, 0.88, 41.11], [5.02, 6.7, 41.16], [-0.08, 3.2, 41.16], [5.65, 7.79, 39.74], [0.75, 0.85, 39.71], [0.02, 3.19, 38.31], [-3.17, 8.99, 38.31], [8.09, 0.89, 38.31], [0.75, 0.85, 36.91], [5.65, 7.79, 36.87], [8.2, 0.88, 35.47], [5.01, 6.67, 35.47], [-0.09, 3.2, 35.47], [5.65, 7.79, 34.08], [0.75, 0.85, 34.04], [0.02, 3.19, 32.64], [-3.17, 8.99, 32.64], [8.09, 0.89, 32.64], [0.75, 0.84, 31.24], [5.66, 7.78, 31.17], [8.19, 0.87, 29.84], [4.99, 6.65, 29.79], [-0.08, 3.19, 29.78], [5.63, 7.75, 28.35], [0.75, 0.82, 28.4], [0.0, 3.21, 26.91], [6.58, 9.04, 27.05], [8.14, 0.84, 27.04], [0.72, 0.78, 25.63], [0.79, 7.84, 45.13], [3.26, 0.88, 44.1], [0.14, 6.83, 43.88], [-1.76, 7.73, 43.96], [0.75, 7.78, 42.47], [-0.95, 5.4, 42.62], [-1.63, 7.82, 41.11], [-1.53, 4.38, 41.16], [3.19, 0.89, 41.16], [-0.89, 5.48, 39.74], [0.75, 7.79, 39.71], [3.29, 0.88, 38.31], [0.1, 6.67, 38.31], [-1.72, 7.83, 38.31], [0.75, 7.79, 36.91], [-0.89, 5.48, 36.87], [-1.62, 7.82, 35.47], [-1.54, 4.36, 35.47], [3.18, 0.89, 35.47], [-0.89, 5.48, 34.08], [0.75, 7.79, 34.04], [3.29, 0.88, 32.64], [0.1, 6.67, 32.64], [-1.72, 7.83, 32.64], [0.75, 7.79, 31.24], [-0.88, 5.47, 31.18], [-1.64, 7.81, 29.84], [8.26, 4.33, 29.8], [3.18, 0.88, 29.79], [-0.89, 5.45, 28.37], [0.76, 7.79, 28.4], [3.28, 0.87, 26.98], [0.02, 6.68, 27.07], [-1.72, 7.78, 27.05], [0.69, 7.73, 25.63]], "relaxed_positions_A": [[0.89, 4.56, 6.71], [4.71, 0.27, 6.76], [4.1, 2.51, 6.77], [7.11, 6.4, 6.91], [1.66, 2.4, 6.99], [4.95, 6.99, 6.97], [2.65, 7.5, 6.99], [-0.66, 2.12, 7.24], [-1.37, 4.48, 7.15], [2.57, 0.05, 7.32], [1.82, 5.77, 8.48], [5.63, 8.33, 8.65], [5.63, 0.94, 8.74], [4.32, 5.66, 8.69], [4.75, 3.27, 8.87], [-1.8, 7.83, 8.77], [7.13, 3.61, 8.96], [2.26, 3.37, 9.01], [-0.55, 5.78, 8.97], [8.03, 1.32, 9.08], [-0.79, 9.17, 10.56], [4.72, 7.08, 10.66], [2.24, 6.9, 10.63], [-0.53, 2.46, 10.79], [-1.62, 4.64, 10.87], [4.9, 0.01, 10.87], [7.09, 6.81, 10.92], [4.31, 2.36, 11.08], [1.83, 2.19, 11.08], [7.34, 0.05, 11.16], [-1.45, 7.97, 12.62], [7.1, 3.46, 12.69], [4.31, 5.95, 12.7], [-0.55, 5.64, 12.78], [1.82, 6.05, 12.85], [8.37, 1.42, 12.85], [2.23, 3.67, 12.91], [0.9, 8.36, 12.99], [0.9, 0.9, 13.0], [4.72, 3.6, 13.08], [4.17, 9.25, 14.55], [7.99, 4.76, 14.62], [-2.49, 7.17, 14.64], [4.06, 2.02, 14.76], [4.91, 6.94, 14.85], [1.64, 2.31, 14.85], [-0.78, 2.61, 14.94], [2.49, 6.72, 15.06], [1.82, 9.12, 15.08], [5.65, 4.64, 15.15], [8.37, 1.02, 16.63], [2.38, 3.73, 16.7], [-0.9, 5.52, 16.71], [1.04, 0.95, 16.79], [-1.82, 7.83, 16.85], [4.72, 3.21, 16.85], [0.55, 8.24, 16.92], [5.5, 7.94, 17.0], [5.99, 1.17, 17.01], [1.45, 5.92, 17.08], [5.76, 4.56, 18.56], [1.45, 2.45, 18.63], [8.77, 2.27, 18.65], [2.72, 7.07, 18.77], [4.91, 0.0, 18.86], [-1.64, 4.63, 18.86], [3.82, 2.18, 18.95], [-2.23, 6.98, 19.07], [5.09, 6.81, 19.09], [0.78, 4.7, 19.16], [5.17, 3.35, 20.73], [0.63, 8.03, 20.74], [1.02, 1.35, 20.79], [6.03, 0.99, 20.57], [8.33, 1.42, 20.9], [1.84, 5.98, 20.83], [5.56, 8.24, 21.1], [7.59, 3.74, 20.99], [4.15, 5.55, 20.98], [-1.77, 8.27, 21.01], [0.88, 4.66, 22.71], [4.85, 0.08, 22.52], [3.87, 2.45, 22.49], [-2.23, 6.72, 22.74], [1.63, 2.25, 23.01], [5.06, 6.7, 22.88], [2.7, 7.26, 23.08], [-0.65, 2.15, 23.14], [8.18, 4.36, 23.19], [2.5, 0.03, 23.1], [1.69, 5.73, 24.56], [5.78, 7.9, 25.35], [5.73, 0.93, 25.79], [5.84, 4.6, 23.23], [4.96, 3.02, 24.49], [-1.61, 7.86, 24.64], [6.49, 1.6, 23.16], [2.47, 3.33, 25.46], [-0.76, 5.59, 25.45], [8.02, 0.83, 24.6], [7.32, 3.2, 45.17], [6.52, 5.5, 44.14], [6.67, 2.19, 43.91], [4.77, 3.09, 44.0], [7.28, 3.14, 42.5], [5.58, 0.76, 42.65], [4.9, 3.18, 41.14], [1.73, 9.0, 41.2], [6.45, 5.51, 41.19], [5.64, 0.84, 39.78], [7.28, 3.15, 39.74], [6.55, 5.5, 38.34], [6.63, 2.04, 38.34], [4.81, 3.19, 38.34], [7.28, 3.15, 36.94], [5.64, 0.84, 36.91], [4.91, 3.18, 35.51], [1.72, 8.98, 35.51], [6.44, 5.5, 35.51], [5.64, 0.84, 34.11], [7.28, 3.15, 34.07], [6.55, 5.5, 32.67], [6.63, 2.04, 32.67], [4.81, 3.19, 32.67], [7.29, 3.15, 31.29], [5.64, 0.84, 31.27], [4.9, 3.2, 29.86], [1.71, 8.98, 29.87], [6.46, 5.51, 29.82], [5.66, 0.86, 28.52], [7.31, 3.19, 28.48], [6.52, 5.5, 26.94], [6.54, 2.04, 27.09], [4.85, 3.2, 27.04], [7.31, 3.06, 25.65], [4.05, 5.52, 45.17], [3.25, 7.81, 44.14], [3.39, 4.51, 43.91], [1.49, 5.4, 44.0], [4.01, 5.45, 42.5], [2.31, 3.08, 42.65], [1.63, 5.49, 41.14], [1.73, 2.06, 41.2], [3.18, 7.82, 41.19], [2.37, 3.15, 39.78], [4.0, 5.47, 39.74], [3.28, 7.81, 38.34], [3.36, 4.35, 38.34], [1.54, 5.5, 38.34], [4.0, 5.47, 36.94], [2.37, 3.15, 36.91], [1.64, 5.5, 35.51], [1.72, 2.04, 35.51], [3.17, 7.82, 35.51], [2.37, 3.15, 34.11], [4.0, 5.47, 34.07], [3.28, 7.81, 32.67], [3.36, 4.35, 32.67], [1.54, 5.5, 32.67], [4.01, 5.46, 31.28], [2.38, 3.15, 31.23], [1.65, 5.49, 29.86], [1.71, 2.05, 29.84], [3.17, 7.82, 29.83], [2.36, 3.12, 28.42], [4.02, 5.48, 28.43], [3.26, 7.82, 27.03], [3.3, 4.37, 26.97], [1.57, 5.5, 27.05], [3.97, 5.46, 25.63], [0.78, 0.89, 45.17], [-0.02, 3.18, 44.14], [-3.15, 9.14, 43.91], [8.04, 0.78, 44.0], [0.73, 0.83, 42.5], [5.58, 7.71, 42.65], [8.18, 0.87, 41.14], [5.0, 6.69, 41.2], [-0.1, 3.2, 41.19], [5.64, 7.78, 39.78], [0.73, 0.84, 39.74], [0.0, 3.18, 38.34], [-3.19, 8.98, 38.34], [8.08, 0.88, 38.34], [0.73, 0.84, 36.94], [5.64, 7.78, 36.91], [8.18, 0.87, 35.51], [4.99, 6.67, 35.51], [-0.1, 3.19, 35.51], [5.64, 7.78, 34.11], [0.73, 0.84, 34.07], [0.0, 3.18, 32.67], [-3.19, 8.98, 32.67], [8.08, 0.88, 32.67], [0.74, 0.84, 31.29], [5.65, 7.78, 31.22], [8.18, 0.87, 29.88], [4.98, 6.65, 29.82], [-0.08, 3.19, 29.83], [5.63, 7.75, 28.4], [0.75, 0.84, 28.45], [0.0, 3.21, 26.95], [6.57, 9.04, 27.07], [8.14, 0.85, 27.08], [0.73, 0.79, 25.68], [0.78, 7.83, 45.17], [3.25, 0.87, 44.14], [0.12, 6.82, 43.91], [-1.78, 7.72, 44.0], [0.73, 7.77, 42.5], [-0.96, 5.39, 42.65], [-1.64, 7.81, 41.14], [-1.54, 4.37, 41.2], [3.18, 0.88, 41.19], [-0.9, 5.47, 39.78], [0.73, 7.78, 39.74], [3.28, 0.87, 38.34], [0.08, 6.67, 38.34], [-1.74, 7.82, 38.34], [0.73, 7.78, 36.94], [-0.9, 5.47, 36.91], [-1.63, 7.81, 35.51], [-1.55, 4.35, 35.51], [3.17, 0.88, 35.51], [-0.9, 5.47, 34.11], [0.73, 7.78, 34.07], [3.28, 0.87, 32.67], [0.08, 6.67, 32.67], [-1.74, 7.82, 32.67], [0.74, 7.78, 31.29], [-0.89, 5.47, 31.23], [-1.64, 7.8, 29.88], [8.25, 4.33, 29.83], [3.18, 0.88, 29.83], [-0.9, 5.45, 28.42], [0.75, 7.8, 28.44], [3.28, 0.87, 27.02], [0.02, 6.68, 27.09], [-1.72, 7.78, 27.1], [0.69, 7.74, 25.68]], "largest_force_eV_per_A": 0.068}, "notes_on_the_results": {"warnings": ["BaTiO₃'s bare levels, and so the dipole, are those of its partly filled plane, and may be far from a real surface's. So may the line-up, where the crystals hardly bond.", "The joined cell has rearranged, moving an atom of O in La₂O₃ by 2.8 Å, and another search could end elsewhere."]}, "run_times": ["structure search with the learned potential PET-MAD and D3 (240 atoms): 701 s on 16 vCPUs (Intel Xeon).", "r²SCAN+rVV10 potentials and edges of a bulk crystal in our DFT code, 2 runs (5 to 40 atoms): 14 to 17 s each on 16 vCPUs (AMD EPYC, Intel Xeon).", "HSE06 band edges of a bulk crystal in our DFT code (40 atoms): 18 s on 60 vCPUs (AMD EPYC).", "HSE06 band edges of a bulk crystal in our DFT code (5 atoms): 19 s on 16 vCPUs (Intel Xeon).", "r²SCAN+rVV10 relaxation of a slab in our DFT code, 5 runs (100 to 240 atoms): 75 to 784 s each on 16 vCPUs (AMD EPYC).", "r²SCAN+rVV10 single point of a slab in our DFT code, 5 runs (100 to 240 atoms): 38 to 552 s each on 16 vCPUs (AMD EPYC, Intel Xeon)."]}